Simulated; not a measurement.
{"formula": "Y2MoSiO8", "space_group": "I-4", "property": "infrared spectrum", "method": {"name": "r²SCAN, from the harmonic vibrations at Γ and the Born charges", "program": "dft", "known_error": "In our tests of r²SCAN on 200 measured infrared and Raman lines of 41 crystals, half of the frequencies were within 1.6% and nine in ten within 7%, soft ones worst, but no intensity was compared with a measurement."}, "notes": ["By symmetry, the optical modes are 6A, seen in Raman spectra alone; and 9B + 9E, seen in both Raman and infrared spectra.", "Only a few kinds of bond are examined in naming a mode's motion, so it may also stretch others.", "The lines are at their harmonic, transverse frequencies. Stability away from Γ wasn't calculated. Intensities are areas, averaged over directions and for a mole of the formula as it's written. A relative one has the largest as 100, and is null where symmetry forbids the line. Brackets give the direction of the field that is absorbed. Only the main shares of the kinetic energy are given.", "The remaining notes are on the crystal's structure and ground state.", "The gap in r²SCAN is typically 20 to 30% too narrow, by our tests."], "caution": "Some of these results are doubtful; see the notes after them.", "structure": {"cell": {"a": 5.032, "c": 11.001}, "sites": [["Y", "2a", 0, 0, 0], ["Y", "2c", 0, 0.5, 0.25], ["Mo", "2b", 0, 0, 0.5], ["Si", "2d", 0, 0.5, 0.75], ["O", "8g", 0.1493, 0.2674, 0.4195], ["O", "8g", 0.1564, 0.7283, 0.8323]], "relaxed_in": "r²SCAN", "starting_structure": "a guess, made by putting other elements into another crystal's structure, and relaxing or resizing it with learned potentials"}, "values": {"infrared_active_lines": 18, "strongest_line_cm-1": 778, "its_intensity_km_per_mol": 4554, "total_intensity_km_per_mol": 11688, "highest_polar_longitudinal_frequency_cm-1": 943, "lines": [{"frequency_cm-1": 92, "symmetry": "B (∥ c)", "relative_intensity": 0, "raman_active": true, "kinetic_energy": "Mo 50%, Y 26%, O 22%"}, {"frequency_cm-1": 136, "symmetry": "E (⊥ c)", "relative_intensity": 7, "raman_active": true, "kinetic_energy": "O 44%, Y 36%, Mo 17%"}, {"frequency_cm-1": 180, "symmetry": "E (⊥ c)", "relative_intensity": 11, "raman_active": true, "kinetic_energy": "Y 53%, O 44%"}, {"frequency_cm-1": 209, "symmetry": "E (⊥ c)", "relative_intensity": 12, "raman_active": true, "kinetic_energy": "Y 42%, O 33%, Mo 24%"}, {"frequency_cm-1": 216, "symmetry": "B (∥ c)", "relative_intensity": 14, "raman_active": true, "kinetic_energy": "Y 46%, O 44%"}, {"frequency_cm-1": 239, "symmetry": "B (∥ c)", "relative_intensity": 3, "raman_active": true, "kinetic_energy": "Y 81%"}, {"frequency_cm-1": 251, "symmetry": "A", "relative_intensity": null, "raman_active": true, "kinetic_energy": "O 100%"}, {"frequency_cm-1": 275, "symmetry": "E (⊥ c)", "relative_intensity": 17, "raman_active": true, "kinetic_energy": "O 62%, Y 23%"}, {"frequency_cm-1": 309, "symmetry": "A", "relative_intensity": null, "raman_active": true, "kinetic_energy": "O 100%"}, {"frequency_cm-1": 338, "symmetry": "B (∥ c)", "relative_intensity": 2, "raman_active": true, "kinetic_energy": "O 82%, Si 17%"}, {"frequency_cm-1": 342, "symmetry": "E (⊥ c)", "relative_intensity": 2, "raman_active": true, "kinetic_energy": "O 85%"}, {"frequency_cm-1": 366, "symmetry": "A", "relative_intensity": null, "raman_active": true, "kinetic_energy": "O 100%"}, {"frequency_cm-1": 397, "symmetry": "B (∥ c)", "relative_intensity": 0, "raman_active": true, "kinetic_energy": "O 94%"}, {"frequency_cm-1": 429, "symmetry": "E (⊥ c)", "relative_intensity": 12, "raman_active": true, "kinetic_energy": "O 87%"}, {"frequency_cm-1": 494, "symmetry": "B (∥ c)", "relative_intensity": 1, "raman_active": true, "kinetic_energy": "O 97%"}, {"frequency_cm-1": 498, "symmetry": "E (⊥ c)", "relative_intensity": 2, "raman_active": true, "kinetic_energy": "O 78%, Si 20%"}, {"frequency_cm-1": 523, "symmetry": "B (∥ c)", "relative_intensity": 11, "raman_active": true, "kinetic_energy": "O 81%, Si 18%"}, {"frequency_cm-1": 525, "symmetry": "A", "relative_intensity": null, "raman_active": true, "kinetic_energy": "O 100%"}, {"frequency_cm-1": 778, "symmetry": "E (⊥ c)", "relative_intensity": 100, "raman_active": true, "kinetic_energy": "O 78%, Mo 19%", "motion": "stretches Mo–O"}, {"frequency_cm-1": 779, "symmetry": "B (∥ c)", "relative_intensity": 39, "raman_active": true, "kinetic_energy": "O 73%, Si 21%", "motion": "stretches Si–O and Mo–O"}, {"frequency_cm-1": 794, "symmetry": "A", "relative_intensity": null, "raman_active": true, "kinetic_energy": "O 100%", "motion": "stretches Si–O"}, {"frequency_cm-1": 823, "symmetry": "E (⊥ c)", "relative_intensity": 22, "raman_active": true, "kinetic_energy": "O 59%, Si 40%", "motion": "stretches Si–O"}, {"frequency_cm-1": 838, "symmetry": "B (∥ c)", "relative_intensity": 0, "raman_active": true, "kinetic_energy": "O 69%, Si 19%", "motion": "stretches Mo–O and Si–O"}, {"frequency_cm-1": 896, "symmetry": "A", "relative_intensity": null, "raman_active": true, "kinetic_energy": "O 100%", "motion": "stretches Mo–O"}]}, "ground_state": {"method": "r²SCAN", "program": "dft", "energy_above_hull_meV_per_atom": 0, "magnetic_order": "none"}, "notes_on_the_results": {"notes": ["The Born charges, as means over directions and each element's atoms, are 4.17 for Y, 5.60 for Mo, 3.50 for Si and −2.18 for O. A line's dipole needn't follow from the mean Born charges, since their principal values run from −3.93 to −1.03 for O.", "In this method a strain lowers the structure's energy, so it is mechanically unstable, and these values are for it undistorted."]}, "run_times": {"this_property": ["r²SCAN DFPT Γ-point phonons, permittivity and Born charges with their ground state (12 atoms, 128 k-points, further k-points of its own for the field's response): 22 s on 16 vCPUs (AMD EPYC)."]}}